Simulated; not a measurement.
{"subject": "Diffusion of Sb along the Σ11 (113)[1-10] symmetric tilt boundary of Rh (fcc)", "series": ["Solutes and the host's own atoms diffusing along the Σ11 (113)[1-10] symmetric tilt boundary of Rh (fcc), in which the moving element changes", "Diffusion of Sb along grain boundaries of Rh (fcc), in which the boundary changes", "Diffusion of Sb along the Σ11 (113)[1-10] symmetric tilt boundary of metals, in which the host changes"], "method": "Plane-wave PAW r²SCAN, at a cutoff of 450 eV, with no spin–orbit coupling, zero-point energy, tunnelling or entropy. The periodic cell has 168 sites and one defect, 8.9 Å from its images. Its size is fixed, as are the atoms at its second boundary, 13.9 Å away. The perfect crystal's cell has 108 sites, and meshes that are about as dense. A learned potential proposed the defect's forms and the hops between them, some of several atoms at once, within about 4.5 Å of the boundary. An optimiser of ours then relaxed on r²SCAN's forces the forms that might be lowest, and the forms and saddles of the lowest routes, aiming at 0.03 eV/Å, on 5 k-points and with a Gaussian smearing of 0.25 eV. Those runs had no spin. It passed by those of the host's hops that the potential, corrected by the case's DFT results, put about 0.3 eV or more under their route's top. Hops in which atoms pass from site to site in a ring round the cell were left out. Each relaxed hop was traced from end to end, in steps that move no atom by more than about 1 Å, so a short one may have no points but its ends and its top. No frequencies were calculated. Each energy is a single point on 24 k-points, with a search for lower electronic states, extrapolated from a smearing of 0.15 eV. There the program solves a few k-points and interpolates to the rest, and the search's trials take a coarser mesh. The other methods are such single points on r²SCAN's deciding structures, on 24 k-points, scaled to their own volume of Rh: PBEsol (360 eV, lengths × 0.9943) and RPBE (360 eV, lengths × 1.0142). Lengths, charges and moments are r²SCAN's. A route is a chain of hops that carries Sb on without end, at least partly along the named direction, and its migration barrier is its highest point over that defect's lowest form. A guest and its vacancy or extra atom travel together, within about half the cell's width, so routes on which they part are left out. Each activation energy counts from the lowest state in its own cell, so where the boundary binds the mover it can have a higher one than the crystal and still carry more. An activation energy adds the cost of forming that defect from the lowest state of Sb in the same cell, with the host's atoms taken from or given to the perfect crystal.", "known_errors": "In random cases without a gap, a second search, twice as hard and on another potential, changed the easiest direction's value by 0.03 eV on average (2% of the mean value), and by over 0.1 eV in 4 of 32, and the other direction's by 0.02 eV on average (1% of the mean value), and by over 0.1 eV in 3 of 32. In tests, mostly of metals' grain boundaries, a new search in a cell of about twice the area changed the easiest direction's value by 0.15 eV on average (8% of the mean value), and by over 0.1 eV in 7 of 12, and the other direction's by 0.13 eV on average (6% of the mean value), and by over 0.1 eV in 3 of 11. One ordered boundary or interface at 0 K isn't a real one, which is more disordered and has many routes.", "lab_check": "This sort missed its lab check, of activation energies in metals. Differences between guests in one metal were off by 0.41 eV, or 148% of their measured size. Differences between metals' self-diffusion were off by 0.50 eV, or 54% of their measured size. Most guests' measurements are of the triple product, which includes segregation, and were compared with the route's top over the guest in the perfect crystal. The median of three of our higher-energy boundaries stood for a polycrystal. Each was taken in its easiest direction, though a real polycrystal needs the harder ones too.", "clean_boundary": {"method": "r²SCAN", "crystal": "fcc", "sigma": 11, "disorientation_deg": 50.48, "energy_J_m2": 0.515, "excess_volume_A": 0.12, "work_of_separation_J_m2": 4.86, "roomiest_hole_radius_A": 2.05, "roomiest_hole_radius_in_the_bulk_A": 1.9, "repeat_in_coincidence_cells": 1, "found_by": "A search of 3,020 trials on interatomic potentials, ranked by the learned PET-MAD, varied the grains' slide, the boundary's number of atoms and its repeat, at the crystal's composition. r²SCAN relaxed the lowest candidates, and this is the lowest of those that ended soundly, or the simplest that ties with it."}, "in_the_perfect_crystal": [{"defect": "Sb on a site", "searched": {"PET-MAD": {"starts": 5, "forms": 1}, "r²SCAN": {"forms": 1}}, "forms": [{"form": "A", "Sb": {"neighbours_A": {"Rh": [2.73, 2.73, 2.73, 2.73, 2.73, 2.73, 2.73, 2.73, 2.73, 2.73, 2.73, 2.73]}, "next_atom_beyond_those_A": 3.8, "Voronoi_volume_A3": 14.3, "from_the_nearest_Rh_site_A": 0.0, "Bader_charge_e": 0.73}, "over_the_lowest_form_eV": {"r²SCAN": 0.0}}], "lowest_form_over_the_lowest_state_of_Sb_here_eV": {"r²SCAN": 0.0, "PBEsol": 0.0, "RPBE": 0.0}}, {"defect": "Sb in place of Rh, with one Rh vacancy", "searched": {"PET-MAD": {"starts": 20, "forms": 4, "paths": 9}, "r²SCAN": {"forms": 2, "paths": 3, "further_tops_looked_at": 1}}, "forms": [{"form": "A", "Sb": {"neighbours_A": {"Rh": [2.66, 2.66, 2.66, 2.66, 2.73, 2.73, 2.79, 2.79, 2.79, 2.79, 2.83]}, "next_atom_beyond_those_A": 3.68, "Voronoi_volume_A3": 15.7, "from_the_nearest_Rh_site_A": 0.14, "Bader_charge_e": 0.69}, "emptiest_Rh_site_before_it_was_emptied": {"neighbours_A": {"Rh": [2.69, 2.69, 2.69, 2.69, 2.69, 2.69, 2.69, 2.69, 2.69, 2.69, 2.69, 2.69]}, "next_atom_beyond_those_A": 3.8, "Voronoi_volume_A3": 13.7}, "nearest_atom_to_that_site_now_A": 2.55, "Sb_to_that_A": 2.55, "over_the_lowest_form_eV": {"r²SCAN": 0.0}}, {"form": "B", "Sb": {"neighbours_A": {"Rh": [2.72, 2.72, 2.72, 2.72, 2.72, 2.73, 2.73, 2.73, 2.73, 2.73, 2.75, 2.75]}, "next_atom_beyond_those_A": 3.79, "Voronoi_volume_A3": 14.4, "from_the_nearest_Rh_site_A": 0.01, "Bader_charge_e": 0.71}, "emptiest_Rh_site_before_it_was_emptied": {"neighbours_A": {"Rh": [2.69, 2.69, 2.69, 2.69, 2.69, 2.69, 2.69, 2.69, 2.69, 2.69, 2.69, 2.69]}, "next_atom_beyond_those_A": 3.8, "Voronoi_volume_A3": 13.7}, "nearest_atom_to_that_site_now_A": 2.61, "Sb_to_that_A": 4.65, "over_the_lowest_form_eV": {"r²SCAN": 0.41}}], "lowest_form_over_the_lowest_state_of_Sb_here_eV": {"r²SCAN": 1.39, "PBEsol": 1.6, "RPBE": 1.3}, "main_hops": [{"hop": 1, "between_forms": ["A", "A"], "atoms_that_move_A": [["Sb", 2.41]], "Sb_at_the_top": {"neighbours_A": {"Rh": [2.47, 2.47, 2.47, 2.47]}, "next_atom_beyond_those_A": 2.98, "Voronoi_volume_A3": 17.7, "Bader_charge_e": 0.8}, "top_over_its_two_ends_eV": {"r²SCAN": [0.91, 0.91]}, "top_over_the_lowest_form_eV": {"r²SCAN": 0.91}}, {"hop": 2, "between_forms": ["A", "B"], "atoms_that_move_A": [["Rh", 2.58]], "Rh_at_the_top": {"neighbours_A": {"Rh": [2.45, 2.46, 2.47, 2.49, 2.85, 2.89, 2.93, 2.97]}, "next_atom_beyond_those_A": 3.44, "Voronoi_volume_A3": 17.2, "Bader_charge_e": 0.07}, "top_over_its_two_ends_eV": {"r²SCAN": [1.96, 1.56]}, "top_over_the_lowest_form_eV": {"r²SCAN": 1.96}}], "lowest_route_in_any_direction": {"hops_in_a_repeat": 7, "repeat_A": 2.69, "highest_hop": 2, "migration_barrier_eV": {"r²SCAN": 1.96, "PBEsol": 2.1, "RPBE": 1.81}}}, {"defect": "Sb as an interstitial, or on a site beside an interstitial Rh atom", "not_calculated": "The learned potential put this defect's forms, and any routes that it found, over 1 eV above another's."}], "at_the_boundary": [{"defect": "Sb on a site", "searched": {"PET-MAD": {"starts": 20, "forms": 4}, "r²SCAN": {"forms": 3}}, "forms": [{"form": "A", "Sb": {"height_A": 1.24, "neighbours_A": {"Rh": [2.55, 2.69, 2.7, 2.7, 2.72, 2.72, 2.73, 2.73, 2.78, 2.78, 2.79]}, "next_atom_beyond_those_A": 3.69, "Voronoi_volume_A3": 14.8, "from_the_nearest_Rh_site_A": 0.03, "Bader_charge_e": 0.72}, "over_the_lowest_form_eV": {"r²SCAN": 0.0}}, {"form": "B", "Sb": {"height_A": 0.0, "neighbours_A": {"Rh": [2.73, 2.73, 2.73, 2.73, 2.75, 2.75, 2.75, 2.75, 2.82, 2.82, 2.82, 2.82]}, "next_atom_beyond_those_A": 3.79, "Voronoi_volume_A3": 15.2, "from_the_nearest_Rh_site_A": 0.06, "Bader_charge_e": 0.67}, "over_the_lowest_form_eV": {"r²SCAN": 0.06}}], "lowest_form_over_the_lowest_state_of_Sb_here_eV": {"r²SCAN": 0.0, "PBEsol": 0.0, "RPBE": 0.0}}, {"defect": "Sb in place of Rh, with one Rh vacancy", "searched": {"PET-MAD": {"starts": 103, "forms": 74, "paths": 198}, "r²SCAN": {"forms": 12, "paths": 10, "further_tops_looked_at": 5}}, "forms": [{"form": "A", "Sb": {"height_A": 0.87, "neighbours_A": {"Rh": [2.62, 2.66, 2.66, 2.74, 2.74, 2.82, 2.82, 2.85, 2.98, 2.98]}, "next_atom_beyond_those_A": 3.44, "Voronoi_volume_A3": 17.6, "from_the_nearest_Rh_site_A": 0.39, "Bader_charge_e": 0.68}, "emptiest_Rh_site_before_it_was_emptied": {"height_A": 1.27, "neighbours_A": {"Rh": [2.53, 2.65, 2.65, 2.65, 2.65, 2.66, 2.69, 2.69, 2.74, 2.74, 2.74]}, "next_atom_beyond_those_A": 3.69, "Voronoi_volume_A3": 14.1}, "nearest_atom_to_that_site_now_A": 2.14, "Sb_to_that_A": 2.14, "over_the_lowest_form_eV": {"r²SCAN": 0.0}}, {"form": "B", "Sb": {"height_A": 1.26, "neighbours_A": {"Rh": [2.54, 2.62, 2.63, 2.68, 2.71, 2.76, 2.76, 2.78, 2.85, 2.85]}, "next_atom_beyond_those_A": 3.52, "Voronoi_volume_A3": 16.1, "from_the_nearest_Rh_site_A": 0.14, "Bader_charge_e": 0.7}, "emptiest_Rh_site_before_it_was_emptied": {"height_A": 1.27, "neighbours_A": {"Rh": [2.53, 2.65, 2.65, 2.65, 2.65, 2.66, 2.69, 2.69, 2.74, 2.74, 2.74]}, "next_atom_beyond_those_A": 3.69, "Voronoi_volume_A3": 14.1}, "nearest_atom_to_that_site_now_A": 2.43, "Sb_to_that_A": 2.54, "over_the_lowest_form_eV": {"r²SCAN": 0.18}}, {"form": "C", "Sb": {"height_A": 0.04, "neighbours_A": {"Rh": [2.69, 2.69, 2.71, 2.74, 2.76, 2.76, 2.78, 2.78, 2.79, 2.8, 2.82]}, "next_atom_beyond_those_A": 3.79, "Voronoi_volume_A3": 15.9, "from_the_nearest_Rh_site_A": 0.07, "Bader_charge_e": 0.63}, "emptiest_Rh_site_before_it_was_emptied": {"height_A": 1.27, "neighbours_A": {"Rh": [2.53, 2.65, 2.65, 2.65, 2.65, 2.66, 2.69, 2.69, 2.74, 2.74, 2.74]}, "next_atom_beyond_those_A": 3.69, "Voronoi_volume_A3": 14.1}, "nearest_atom_to_that_site_now_A": 2.43, "Sb_to_that_A": 2.68, "over_the_lowest_form_eV": {"r²SCAN": 0.29}}, {"form": "D", "Sb": {"height_A": 0.0, "neighbours_A": {"Rh": [2.69, 2.7, 2.73, 2.73, 2.74, 2.75, 2.8, 2.8, 2.82, 2.86, 2.86]}, "next_atom_beyond_those_A": 3.71, "Voronoi_volume_A3": 16.7, "from_the_nearest_Rh_site_A": 0.12, "Bader_charge_e": 0.64}, "emptiest_Rh_site_before_it_was_emptied": {"height_A": 0.0, "neighbours_A": {"Rh": [2.69, 2.69, 2.72, 2.72, 2.72, 2.72, 2.74, 2.74, 2.74, 2.74, 2.74, 2.74]}, "next_atom_beyond_those_A": 3.84, "Voronoi_volume_A3": 14.5}, "nearest_atom_to_that_site_now_A": 2.57, "Sb_to_that_A": 2.57, "over_the_lowest_form_eV": {"r²SCAN": 0.44}}, {"form": "E", "Sb": {"height_A": 1.2, "neighbours_A": {"Rh": [2.53, 2.66, 2.67, 2.7, 2.73, 2.73, 2.76, 2.77, 2.79, 2.82]}, "next_atom_beyond_those_A": 3.58, "Voronoi_volume_A3": 16.1, "from_the_nearest_Rh_site_A": 0.12, "Bader_charge_e": 0.69}, "emptiest_Rh_site_before_it_was_emptied": {"height_A": 0.0, "neighbours_A": {"Rh": [2.69, 2.69, 2.72, 2.72, 2.72, 2.72, 2.74, 2.74, 2.74, 2.74, 2.74, 2.74]}, "next_atom_beyond_those_A": 3.84, "Voronoi_volume_A3": 14.5}, "nearest_atom_to_that_site_now_A": 2.63, "Sb_to_that_A": 2.63, "over_the_lowest_form_eV": {"r²SCAN": 0.48}}, {"form": "F", "Sb": {"height_A": 1.23, "neighbours_A": {"Rh": [2.54, 2.69, 2.7, 2.7, 2.7, 2.72, 2.72, 2.74, 2.78, 2.78, 2.78]}, "next_atom_beyond_those_A": 3.7, "Voronoi_volume_A3": 14.7, "from_the_nearest_Rh_site_A": 0.04, "Bader_charge_e": 0.71}, "emptiest_Rh_site_before_it_was_emptied": {"height_A": 1.27, "neighbours_A": {"Rh": [2.53, 2.65, 2.65, 2.65, 2.65, 2.66, 2.69, 2.69, 2.74, 2.74, 2.74]}, "next_atom_beyond_those_A": 3.69, "Voronoi_volume_A3": 14.1}, "nearest_atom_to_that_site_now_A": 2.39, "Sb_to_that_A": 3.66, "over_the_lowest_form_eV": {"r²SCAN": 0.49}}, {"form": "G", "Sb": {"height_A": 0.0, "neighbours_A": {"Rh": [2.72, 2.73, 2.74, 2.74, 2.75, 2.75, 2.75, 2.75, 2.81, 2.81, 2.82, 2.86]}, "next_atom_beyond_those_A": 3.79, "Voronoi_volume_A3": 15.2, "from_the_nearest_Rh_site_A": 0.06, "Bader_charge_e": 0.66}, "emptiest_Rh_site_before_it_was_emptied": {"height_A": 1.27, "neighbours_A": {"Rh": [2.53, 2.65, 2.65, 2.65, 2.65, 2.66, 2.69, 2.69, 2.74, 2.74, 2.74]}, "next_atom_beyond_those_A": 3.69, "Voronoi_volume_A3": 14.1}, "nearest_atom_to_that_site_now_A": 2.41, "Sb_to_that_A": 4.72, "over_the_lowest_form_eV": {"r²SCAN": 0.62}}], "lowest_form_over_the_lowest_state_of_Sb_here_eV": {"r²SCAN": 1.0, "PBEsol": 1.13, "RPBE": 0.92}, "main_hops": [{"hop": 1, "between_forms": ["B", "B"], "atoms_that_move_A": [["Sb", 2.4]], "Sb_at_the_top": {"height_A": 1.06, "neighbours_A": {"Rh": [2.51, 2.53, 2.54, 2.57, 2.8, 2.8, 2.87, 3.14]}, "next_atom_beyond_those_A": 3.24, "Voronoi_volume_A3": 17.3, "Bader_charge_e": 0.72}, "top_over_its_two_ends_eV": {"r²SCAN": [0.24, 0.24]}, "top_over_the_lowest_form_eV": {"r²SCAN": 0.42}}, {"hop": 2, "between_forms": ["A", "F"], "atoms_that_move_A": [["Rh", 2.64]], "Rh_at_the_top": {"height_A": 1.06, "neighbours_A": {"Rh": [2.48, 2.56, 2.58, 2.71, 2.77, 2.89, 3.0], "Sb": [2.53]}, "next_atom_beyond_those_A": 3.19, "Voronoi_volume_A3": 17.0, "Bader_charge_e": -0.07}, "top_over_its_two_ends_eV": {"r²SCAN": [1.21, 0.72]}, "top_over_the_lowest_form_eV": {"r²SCAN": 1.21}}, {"hop": 3, "between_forms": ["E", "C"], "atoms_that_move_A": [["Sb", 2.57]], "Sb_at_the_top": {"height_A": 0.72, "neighbours_A": {"Rh": [2.45, 2.47, 2.47, 2.58, 2.88, 2.89, 2.89]}, "next_atom_beyond_those_A": 3.41, "Voronoi_volume_A3": 18.2, "Bader_charge_e": 0.76}, "top_over_its_two_ends_eV": {"r²SCAN": [0.84, 1.04]}, "top_over_the_lowest_form_eV": {"r²SCAN": 1.33}}, {"hop": 4, "between_forms": ["D", "one that isn't listed"], "atoms_that_move_A": [["Rh", 2.72]], "Rh_at_the_top": {"height_A": 0.61, "neighbours_A": {"Rh": [2.34, 2.46, 2.53, 2.77, 2.85, 2.99]}, "next_atom_beyond_those_A": 3.08, "Voronoi_volume_A3": 18.2, "Bader_charge_e": 0.07}, "top_over_the_lowest_form_eV": {"r²SCAN": 1.99}}, {"hop": 5, "between_forms": ["B", "one that isn't listed"], "atoms_that_move_A": [["Rh", 2.65]], "Rh_at_the_top": {"height_A": 0.77, "neighbours_A": {"Rh": [2.39, 2.43, 2.46, 2.61, 2.77, 2.82, 2.85]}, "next_atom_beyond_those_A": 3.3, "Voronoi_volume_A3": 17.5, "Bader_charge_e": 0.05}, "top_over_the_lowest_form_eV": {"r²SCAN": 2.01}}, {"hop": 6, "between_forms": ["B", "one that isn't listed"], "atoms_that_move_A": [["Rh", 2.72]], "Rh_at_the_top": {"height_A": 0.67, "neighbours_A": {"Rh": [2.34, 2.46, 2.52, 2.74, 2.91], "Sb": [2.93]}, "next_atom_beyond_those_A": 3.16, "Voronoi_volume_A3": 18.2, "Bader_charge_e": 0.06}, "top_over_the_lowest_form_eV": {"r²SCAN": 2.03}}, {"hop": 7, "between_forms": ["D", "G"], "atoms_that_move_A": [["Rh", 2.67]], "Rh_at_the_top": {"height_A": 0.71, "neighbours_A": {"Rh": [2.42, 2.42, 2.45, 2.59, 2.81, 2.82, 2.82]}, "next_atom_beyond_those_A": 3.37, "Voronoi_volume_A3": 17.6, "Bader_charge_e": 0.05}, "top_over_its_two_ends_eV": {"r²SCAN": [1.61, 1.44]}, "top_over_the_lowest_form_eV": {"r²SCAN": 2.05}}], "lowest_route_along_[1-10]": {"hops_in_a_repeat": 5, "repeat_A": {"[1-10]": 2.69, "[33-2]": 0.0}, "highest_hop": 2, "migration_barrier_eV": {"r²SCAN": 1.21, "PBEsol": 1.32, "RPBE": 1.12}}, "lowest_route_along_[33-2]": {"hops_in_a_repeat": 10, "repeat_A": {"[1-10]": 1.34, "[33-2]": 4.46}, "highest_hop": 7, "migration_barrier_eV": {"r²SCAN": 2.05, "PBEsol": 2.24, "RPBE": 1.9}}}, {"defect": "Sb as an interstitial, or on a site beside an interstitial Rh atom", "not_calculated": "The learned potential put this defect's forms, and any routes that it found, over 1 eV above another's."}], "result": {"in the perfect crystal": {"carried_in_r²SCAN_by": "Sb in place of Rh, with one Rh vacancy", "activation_energy_eV": {"r²SCAN": 3.36, "PBEsol": 3.7, "RPBE": 3.11}}, "along [1-10]": {"carried_in_r²SCAN_by": "Sb in place of Rh, with one Rh vacancy", "activation_energy_eV": {"r²SCAN": 2.21, "PBEsol": 2.46, "RPBE": 2.04}}, "along [33-2]": {"carried_in_r²SCAN_by": "Sb in place of Rh, with one Rh vacancy", "activation_energy_eV": {"r²SCAN": 3.05, "PBEsol": 3.37, "RPBE": 2.82}}, "segregation_energy_eV_negative_if_bound": {"r²SCAN": -0.31, "PBEsol": -0.35, "RPBE": -0.3}, "easiest_top_over_the_lowest_state_in_the_perfect_crystal_eV": {"r²SCAN": 1.89, "PBEsol": 2.11, "RPBE": 1.74}, "easiest_direction_less_the_perfect_crystal_eV": {"r²SCAN": -1.15, "PBEsol": -1.24, "RPBE": -1.07}, "agreement": "The methods agree on the sign. In r²SCAN, PBEsol and RPBE the activation energy is lower along the boundary. They span 0.17 eV, or 14% of the largest.", "with_the_segregation_energy_counted": {"about": "That difference plus the segregation energy is the change in the activation energy of the flux of Sb, while it's dilute and in equilibrium with the perfect crystal. A strongly bound one soon fills its sites, and then gains less.", "easiest_direction_less_the_perfect_crystal_eV": {"r²SCAN": -1.46, "PBEsol": -1.59, "RPBE": -1.37}, "agreement": "The methods agree on the sign. In r²SCAN, PBEsol and RPBE that flux has a lower activation energy along the boundary. They span 0.22 eV, or 14% of the largest."}, "log10_rates": {"about": "The common logarithm of (kT/h) exp(−E/kT), per second, with that activation energy as E. The prefactor is assumed, and entropies and correlation are left out, so it may be off by a few powers of ten.", "at_100_C": {"easiest direction": {"r²SCAN": -17.0, "PBEsol": -20.3, "RPBE": -14.7, "spread": 5.6}, "perfect crystal": {"r²SCAN": -32.5, "PBEsol": -37.1, "RPBE": -29.1, "spread": 8.0}}, "at_400_C": {"easiest direction": {"r²SCAN": -3.4, "PBEsol": -5.3, "RPBE": -2.1, "spread": 3.2}, "perfect crystal": {"r²SCAN": -12.0, "PBEsol": -14.6, "RPBE": -10.1, "spread": 4.5}}}}, "structures": {"of": "Sb in place of Rh, with one Rh vacancy, at the boundary, relaxed in r²SCAN", "cell_A": [[9.4061, 4.4566, 0.0], [0.0, 8.9132, 0.0], [0.0, 0.0, 27.7499]], "boundary_at_z_A": 13.87, "symbols": "Rh Rh Rh Rh Rh Rh Rh Rh Rh Rh Rh Rh Rh Rh Rh Rh Rh Rh Rh Rh Rh Rh Rh Rh Rh Rh Rh Rh Rh Rh Rh Rh Rh Rh Rh Rh Rh Rh Rh Rh Rh Rh Rh Rh Rh Rh Rh Rh Rh Rh Rh Rh Rh Rh Rh Rh Rh Rh Rh Rh Rh Rh Rh Rh Rh Rh Rh Rh Rh Rh Rh Rh Rh Rh Rh Rh Rh Rh Rh Rh Rh Rh Rh Rh Rh Rh Rh Rh Rh Rh Rh Rh Rh Rh Rh Rh Rh Rh Rh Rh Rh Rh Rh Rh Rh Rh Rh Rh Rh Rh Rh Rh Rh Rh Rh Rh Rh Rh Rh Rh Rh Rh Rh Rh Rh Rh Rh Rh Rh Rh Rh Rh Rh Rh Rh Rh Rh Rh Rh Rh Rh Rh Rh Rh Rh Rh Rh Rh Rh Rh Rh Rh Rh Rh Rh Rh Rh Rh Rh Rh Rh Rh Rh Rh Rh Rh Sb", "lowest_form_A": [[1.34, 3.24, 0.0], [2.69, 1.21, 1.27], [2.69, 1.21, 26.48], [2.69, 7.7, 0.0], [4.03, 5.67, 1.27], [4.03, 5.67, 26.48], [4.03, 12.15, 0.0], [5.38, 10.12, 1.27], [5.38, 10.12, 26.48], [5.38, 7.7, 0.0], [6.72, 5.67, 1.27], [6.72, 5.67, 26.48], [6.72, 12.15, 0.0], [8.06, 10.12, 1.27], [8.06, 10.12, 26.48], [8.06, 7.7, 0.0], [9.41, 5.67, 1.27], [9.41, 5.67, 26.48], [9.41, 12.15, 0.0], [10.75, 10.12, 1.27], [10.75, 10.12, 26.48], [2.69, 3.65, 2.33], [1.34, 1.63, 3.51], [1.34, 4.05, 4.65], [2.68, 2.03, 5.79], [1.34, 0.0, 6.94], [1.34, 2.44, 8.1], [2.68, 0.42, 9.24], [2.68, 2.84, 10.38], [1.34, 0.82, 11.57], [2.73, 1.21, 13.91], [1.34, 0.84, 16.19], [2.66, 2.84, 17.35], [2.68, 0.42, 18.52], [1.34, 2.44, 19.66], [1.34, 0.0, 20.81], [2.68, 2.03, 21.96], [1.34, 4.05, 23.1], [1.34, 1.63, 24.24], [2.69, 3.65, 25.42], [4.03, 8.11, 2.33], [2.69, 6.09, 3.51], [2.69, 8.51, 4.65], [4.03, 6.48, 5.79], [2.69, 4.46, 6.94], [2.69, 6.89, 8.09], [4.03, 4.87, 9.24], [4.03, 7.3, 10.37], [2.7, 5.28, 11.54], [2.69, 7.71, 12.62], [4.03, 5.66, 13.89], [2.7, 7.72, 15.15], [2.67, 5.24, 16.19], [4.02, 7.29, 17.38], [4.03, 4.86, 18.52], [2.69, 6.89, 19.66], [2.68, 4.46, 20.81], [4.03, 6.48, 21.96], [2.69, 8.51, 23.1], [2.69, 6.08, 24.24], [4.03, 8.1, 25.42], [5.37, 12.56, 2.33], [4.03, 10.54, 3.51], [4.03, 12.97, 4.65], [5.37, 10.94, 5.8], [4.03, 8.92, 6.94], [4.03, 11.35, 8.09], [5.37, 9.32, 9.24], [5.37, 11.75, 10.37], [4.03, 9.73, 11.54], [4.05, 12.15, 12.62], [5.38, 10.13, 13.88], [4.02, 12.17, 15.16], [4.02, 9.74, 16.21], [5.37, 11.75, 17.39], [5.37, 9.31, 18.52], [4.03, 11.35, 19.66], [4.03, 8.91, 20.81], [5.37, 10.94, 21.95], [4.03, 12.97, 23.1], [4.03, 10.54, 24.24], [5.37, 12.56, 25.42], [6.72, 8.11, 2.33], [5.38, 6.09, 3.51], [5.37, 8.51, 4.65], [6.72, 6.49, 5.8], [5.38, 4.46, 6.94], [5.37, 6.89, 8.08], [6.72, 4.86, 9.24], [6.72, 7.3, 10.37], [5.38, 5.27, 11.56], [5.36, 7.71, 12.61], [6.7, 5.68, 13.88], [5.37, 7.71, 15.15], [5.37, 5.27, 16.2], [6.72, 7.29, 17.39], [6.72, 4.86, 18.52], [5.38, 6.89, 19.66], [5.37, 4.46, 20.81], [6.72, 6.48, 21.95], [5.37, 8.51, 23.1], [5.38, 6.08, 24.24], [6.72, 8.11, 25.42], [8.06, 12.56, 2.33], [6.72, 10.54, 3.51], [6.72, 12.97, 4.65], [8.06, 10.94, 5.79], [6.72, 8.92, 6.94], [6.72, 11.35, 8.08], [8.06, 9.32, 9.24], [8.06, 11.76, 10.36], [6.72, 9.73, 11.56], [6.73, 12.16, 12.61], [8.06, 10.12, 13.89], [6.72, 12.17, 15.15], [6.72, 9.73, 16.2], [8.07, 11.74, 17.38], [8.06, 9.32, 18.52], [6.72, 11.34, 19.66], [6.72, 8.91, 20.81], [8.06, 10.94, 21.96], [6.72, 12.97, 23.1], [6.72, 10.54, 24.24], [8.06, 12.56, 25.42], [9.4, 8.11, 2.33], [8.06, 6.09, 3.51], [8.06, 8.51, 4.65], [9.41, 6.49, 5.79], [8.06, 4.46, 6.94], [8.06, 6.89, 8.09], [9.41, 4.87, 9.24], [9.41, 7.3, 10.38], [8.06, 5.28, 11.55], [8.04, 7.69, 12.62], [9.36, 5.66, 13.9], [8.07, 7.71, 15.16], [8.07, 5.29, 16.21], [9.43, 7.3, 17.35], [9.41, 4.87, 18.52], [8.07, 6.89, 19.66], [8.06, 4.46, 20.81], [9.41, 6.48, 21.96], [8.06, 8.51, 23.1], [8.06, 6.09, 24.24], [9.4, 8.11, 25.42], [10.75, 12.56, 2.33], [9.4, 10.54, 3.51], [9.4, 12.97, 4.65], [10.75, 10.94, 5.8], [9.4, 8.92, 6.94], [9.4, 11.35, 8.09], [10.75, 9.33, 9.24], [10.75, 11.75, 10.38], [9.4, 9.74, 11.54], [9.4, 12.16, 12.62], [10.75, 10.2, 13.9], [9.39, 12.17, 15.15], [9.42, 9.7, 16.19], [10.75, 11.75, 17.37], [10.75, 9.33, 18.5], [9.4, 11.35, 19.66], [9.41, 8.92, 20.81], [10.75, 10.94, 21.96], [9.4, 12.97, 23.1], [9.4, 10.54, 24.24], [10.75, 12.56, 25.42], [1.34, 3.28, 13.0]], "top_of_the_easiest_route_A": [[1.34, 3.24, 0.0], [2.69, 1.21, 1.27], [2.69, 1.21, 26.48], [2.69, 7.7, 0.0], [4.03, 5.67, 1.27], [4.03, 5.67, 26.48], [4.03, 12.15, 0.0], [5.38, 10.12, 1.27], [5.38, 10.12, 26.48], [5.38, 7.7, 0.0], [6.72, 5.67, 1.27], [6.72, 5.67, 26.48], [6.72, 12.15, 0.0], [8.06, 10.12, 1.27], [8.06, 10.12, 26.48], [8.06, 7.7, 0.0], [9.41, 5.67, 1.27], [9.41, 5.67, 26.48], [9.41, 12.15, 0.0], [10.75, 10.12, 1.27], [10.75, 10.12, 26.48], [2.68, 3.65, 2.33], [1.34, 1.62, 3.51], [1.34, 4.04, 4.65], [2.68, 2.01, 5.79], [1.33, -0.02, 6.94], [1.34, 2.41, 8.1], [2.68, 0.38, 9.23], [2.69, 2.8, 10.38], [1.34, 0.75, 11.54], [2.77, 1.04, 13.84], [1.38, 0.92, 16.16], [2.71, 2.88, 17.43], [2.7, 0.45, 18.52], [1.35, 2.46, 19.67], [1.35, 0.02, 20.81], [2.7, 2.04, 21.97], [1.35, 4.07, 23.1], [1.35, 1.64, 24.24], [2.69, 3.65, 25.42], [4.03, 8.1, 2.33], [2.68, 6.08, 3.51], [2.68, 8.5, 4.65], [4.02, 6.47, 5.79], [2.68, 4.44, 6.94], [2.68, 6.87, 8.08], [4.02, 4.84, 9.24], [4.01, 7.27, 10.36], [2.7, 5.24, 11.55], [2.67, 7.64, 12.61], [4.02, 5.63, 13.92], [2.71, 7.73, 15.16], [2.71, 5.37, 16.3], [4.06, 7.35, 17.4], [4.06, 4.9, 18.52], [2.7, 6.92, 19.67], [2.7, 4.48, 20.82], [4.04, 6.5, 21.96], [2.69, 8.52, 23.11], [2.69, 6.09, 24.24], [4.03, 8.11, 25.42], [5.37, 12.56, 2.33], [4.03, 10.53, 3.51], [4.02, 12.96, 4.65], [5.36, 10.93, 5.8], [4.02, 8.9, 6.94], [4.03, 11.33, 8.08], [5.36, 9.3, 9.24], [5.34, 11.73, 10.4], [4.03, 9.7, 11.55], [4.03, 12.11, 12.78], [5.4, 10.12, 13.89], [2.38, 12.25, 14.93], [4.03, 9.82, 16.18], [5.36, 11.78, 17.36], [5.39, 9.36, 18.52], [4.05, 11.38, 19.67], [4.04, 8.94, 20.82], [5.38, 10.96, 21.96], [4.04, 12.98, 23.1], [4.04, 10.55, 24.24], [5.38, 12.57, 25.42], [6.72, 8.1, 2.33], [5.37, 6.08, 3.51], [5.37, 8.5, 4.64], [6.71, 6.47, 5.79], [5.36, 4.44, 6.94], [5.36, 6.87, 8.08], [6.7, 4.84, 9.24], [6.69, 7.27, 10.37], [5.35, 5.23, 11.58], [5.34, 7.67, 12.62], [6.69, 5.65, 13.9], [5.38, 7.72, 15.15], [5.37, 5.27, 16.2], [6.73, 7.31, 17.39], [6.74, 4.88, 18.52], [5.39, 6.92, 19.67], [5.39, 4.48, 20.82], [6.73, 6.5, 21.95], [5.38, 8.52, 23.1], [5.38, 6.09, 24.24], [6.72, 8.11, 25.42], [8.06, 12.56, 2.33], [6.71, 10.53, 3.51], [6.71, 12.96, 4.65], [8.05, 10.92, 5.8], [6.71, 8.9, 6.94], [6.7, 11.33, 8.09], [8.04, 9.3, 9.23], [8.03, 11.74, 10.37], [6.7, 9.7, 11.55], [6.7, 12.13, 12.63], [8.07, 10.11, 13.9], [6.7, 12.18, 15.16], [6.71, 9.76, 16.21], [8.07, 11.76, 17.38], [8.07, 9.33, 18.51], [6.73, 11.37, 19.66], [6.73, 8.94, 20.82], [8.06, 10.96, 21.95], [6.73, 12.98, 23.1], [6.72, 10.55, 24.24], [8.06, 12.57, 25.42], [9.4, 8.1, 2.33], [8.06, 6.08, 3.51], [8.06, 8.5, 4.65], [9.4, 6.47, 5.8], [8.05, 4.44, 6.94], [8.04, 6.86, 8.07], [9.39, 4.84, 9.23], [9.36, 7.26, 10.33], [8.04, 5.25, 11.55], [7.98, 7.67, 12.63], [9.36, 5.64, 13.88], [8.07, 7.72, 15.17], [8.09, 5.3, 16.2], [9.44, 7.32, 17.36], [9.42, 4.89, 18.51], [8.08, 6.92, 19.66], [8.08, 4.48, 20.81], [9.42, 6.5, 21.96], [8.07, 8.52, 23.1], [8.07, 6.1, 24.24], [9.41, 8.11, 25.42], [10.74, 12.56, 2.33], [9.4, 10.53, 3.51], [9.4, 12.96, 4.65], [10.74, 10.92, 5.79], [9.39, 8.9, 6.94], [9.39, 11.32, 8.09], [10.74, 9.3, 9.24], [10.73, 11.7, 10.36], [9.37, 9.74, 11.55], [9.38, 12.14, 12.62], [10.76, 10.16, 13.93], [9.42, 12.19, 15.15], [9.44, 9.71, 16.2], [10.76, 11.8, 17.39], [10.75, 9.36, 18.52], [9.41, 11.37, 19.67], [9.41, 8.94, 20.81], [10.75, 10.96, 21.96], [9.41, 12.98, 23.1], [9.41, 10.55, 24.24], [10.75, 12.57, 25.42], [1.23, 3.21, 12.68]]}, "run_times": ["search for forms and paths on the learned potential PET-MAD, 15 runs (107 to 168 atoms): 2 to 3,250 s each on 8 vCPUs (AMD EPYC, Intel Xeon).", "search for forms and paths on the learned potential PET-MAD, 2 runs (167 to 169 atoms): 707 to 6,941 s each on 16 vCPUs (AMD EPYC, Intel Xeon).", "force constants on the learned potential PET-MAD, from which DFT's optimiser starts, 11 runs (167 to 168 atoms): 45 to 236 s each on 8 vCPUs (AMD EPYC, Intel Xeon).", "r²SCAN relaxations of forms, paths and saddles in the DFT code, 12 runs (167 to 168 atoms): 13 to 72 s each on one H100.", "r²SCAN single point, with a search for lower electronic states, in the DFT code, 21 runs (107 to 168 atoms): 33 to 79 s each on one H100.", "PBEsol stresses of the perfect crystal, for its lattice, in the DFT code (1 atoms): 6 s on 16 vCPUs (AMD EPYC).", "PBEsol single point, with a search for lower electronic states, in the DFT code, 7 runs (167 to 168 atoms): 31 to 37 s each on one H100.", "RPBE stresses of the perfect crystal, for its lattice, in the DFT code (1 atoms): 5 s on 16 vCPUs (AMD EPYC).", "RPBE single point, with a search for lower electronic states, in the DFT code, 6 runs (167 to 168 atoms): 32 to 44 s each on one H100.", "r²SCAN single point, with a search for lower electronic states, in the DFT code, 2 runs (108 to 168 atoms): 39 to 84 s each on one H200.", "RPBE single point, with a search for lower electronic states, in the DFT code (168 atoms): 39 s on one H200.", "r²SCAN relaxations of forms, paths and saddles in the DFT code, 6 runs (107 to 108 atoms): 257 to 804 s each on 8 vCPUs (AMD EPYC 9755).", "PBEsol single point, with a search for lower electronic states, in the DFT code, 4 runs (107 to 108 atoms): 139 to 378 s each on 8 vCPUs (AMD EPYC, AMD EPYC 9755).", "RPBE single point, with a search for lower electronic states, in the DFT code, 4 runs (107 to 108 atoms): 259 to 386 s each on 8 vCPUs (AMD EPYC, AMD EPYC 9755)."]}